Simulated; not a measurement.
{"formula": "FeCm4OS6", "space_group": "P6_3mc", "property": "Bader charges", "method": {"name": "r²SCAN, with Bader's analysis of the density", "program": "our DFT code", "known_error": "In our tests on over 100 crystals, our DFT code's and VASP's mean charges of an element differed by 0.01 e in the median, and by about 0.3 e at most, in perchlorates, where our DFT code's match a calculation with all the electrons."}, "notes": ["A Bader charge is not an oxidation state: in a salt it's usually smaller, and in an alloy it also counts how the atoms share the space.", "Our own script averages the atoms' charges, and gives any maximum of the density on a bond between two like atoms of a non-metal or metalloid to those atoms.", "The values leave out spin–orbit coupling.", "The remaining notes are on the crystal's structure and ground state.", "Nearly all the compounds of Cm from which the hull is built are copies of like elements' compounds, so a missing competing phase is likelier than usual.", "r²SCAN can choose the wrong magnetic order, or give one to a crystal that really has none."], "caution": "The crystal's structure or ground state is in some doubt; see the notes after the results.", "structure": {"cell": {"a": 9.222, "c": 6.637}, "sites": [["Fe", "2a", 0, 0, 0], ["Cm", "2b", "1/3", "2/3", 0.2019], ["Cm", "6c", 0.1974, 0.8026, 0.6727], ["O", "2b", "1/3", "2/3", 0.5488], ["S", "6c", 0.1227, 0.8773, 0.2768], ["S", "6c", 0.4683, 0.5317, 0.9512]], "relaxed_in": "r²SCAN", "starting_structure": "a guess, made by putting other elements into another crystal's structure, with its cell estimated from like compounds, by learned potentials and a fit to DFT's volumes"}, "values": {"mean_charges_e": {"Fe": 1.06, "Cm": 1.9, "O": -1.34, "S": -1.22}, "mean_basin_volumes_Å3": {"Fe": 11.3, "Cm": 18.5, "O": 12.2, "S": 24.5}}, "ground_state": {"method": "r²SCAN", "program": "our DFT code", "energy_above_hull_meV_per_atom": 40, "magnetic_order": "ferrimagnetic"}, "notes_on_the_results": {"notes": ["The remaining notes are on the crystal's structure and ground state.", "In its magnetic order, a distortion strains the crystal by up to 0.7% and shifts atoms by up to 0.08 Å, which is averaged out in the structure that is given.", "Without a U, the gap in r²SCAN of a compound with moments on an open d shell can be several times too narrow."]}, "run_times": {"this_property": ["Our DFT code, r²SCAN single point with Bader charges (24 atoms, 96 k-points, spin-polarised): 6.2 min on 16 vCPUs (Intel Xeon)."]}}